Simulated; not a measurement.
{"formula": "Ti6RhGe2", "space_group": "P-62m", "property": "Bader charges", "method": {"name": "r²SCAN, with Bader's analysis of the density", "program": "our DFT code", "known_error": "In our tests on over 100 crystals, our DFT code's and VASP's mean charges of an element differed by 0.01 e in the median, and by about 0.3 e at most, in perchlorates, where our DFT code's match a calculation with all the electrons."}, "notes": ["Sites are numbered by element in the order of the structure's list, and are given only where an element's atoms differ by 0.05 e or more.", "A Bader charge is not an oxidation state: in a salt it's usually smaller, and in an alloy it also counts how the atoms share the space.", "Our own script averages the atoms' charges, and gives any maximum of the density on a bond between two like atoms of a non-metal or metalloid to those atoms.", "Electrons between the atoms, as in an electride, count as an atom's unless the density has a maximum there.", "The remaining notes are on the crystal's structure and ground state.", "r²SCAN can give a metal moments that are too large, or that the real one lacks, and can choose the wrong order."], "structure": {"cell": {"a": 7.235, "c": 3.227}, "sites": [["Ti", "3f", 0.4066, 0, 0], ["Ti", "3g", 0.7364, 0, 0.5], ["Rh", "1a", 0, 0, 0], ["Ge", "2d", "1/3", "2/3", 0.5]], "relaxed_in": "r²SCAN", "starting_structure": "a guess, made by putting other elements into a known structure and scaling its cell"}, "values": {"mean_charges_e": {"Ti": 1.04, "Rh": -2.46, "Ge": -1.89}, "charges_of_unlike_sites_e": {"Ti1": 1.01, "Ti2": 1.07}, "mean_basin_volumes_Å3": {"Ti": 12.3, "Rh": 24.8, "Ge": 23.9}}, "ground_state": {"method": "r²SCAN", "program": "our DFT code", "energy_above_hull_meV_per_atom": 72, "magnetic_order": "antiferromagnetic"}, "run_times": {"this_property": ["Our DFT code, r²SCAN single point with Bader charges (18 atoms, 392 k-points, spin-polarised): 82 s on 16 vCPUs (AMD EPYC)."]}}